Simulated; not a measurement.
{"series": "Local modes of Be_Ga–F_i in wurtzite GaN, by charge", "what_changes": "the charge", "about": "These values are gathered from the members' own records, and the series may have further members that aren't given here. A pair of members is compared in the methods that have both. The methods disagree on it if two put it in opposite orders, each by more than any stated margin, and it's otherwise too close to tell if one is within that margin. Signs are counted likewise. A percentage is null where the mean size is within the margin. Agreement between methods doesn't show that they're right.", "quantities": [{"quantity": "the harmonic wavenumber of the highest local vibrational mode of the defect's light atoms and their neighbours, in cm⁻¹", "methods_and_checks": ["Plane-wave PAW DFT in VASP, by finite displacements, in cells of 64 to 224 sites. Each method relaxes the defect itself, on one fixed lattice. A mode counts as local only outside the host's phonon bands, so a defect with none may still vibrate faster than one whose mode lies in a gap between them. Another method's value is for the mode that is highest in r²SCAN, though it may not be that method's own highest. It's r²SCAN's value times their ratio, which may be from a smaller cell or fewer k-points. A small v is a vacancy. For modes of heavier atoms, r²SCAN passed a check against 45 measured lines in semiconductors, with none in an oxide. It found no mode for one. Its harmonic values of the rest were 2.0% off on average and 9% at worst, and its changes between defects in one host were 8% off, with the right sign in 269 of the 270 that were over 3%. HSE06 was about 2% off, and PBEsol and RPBE 3 to 4% too low."], "members": [{"member": "-1", "note": "In r²SCAN it lies 10% above the host's phonon bands. The light atom with the largest share is Be (52%), which is nearest to F at 1.55 Å and N at 1.79 Å.", "r²SCAN": 813.0, "HSE06": 835.0, "PBEsol": 802.0, "RPBE": 807.0}, {"member": "0", "note": "In r²SCAN it lies 4% above the host's phonon bands, but so near them that the longest longitudinal optical waves, which the cell lacks, may reach it. The light atom with the largest share is F (11%), which is nearest to N at 1.53 Å and Be at 1.62 Å.", "r²SCAN": 774.0, "PBEsol": 743.0, "RPBE": 752.0}], "agreement": {"margin": 10.0, "all methods": {"on_each_member's_sign": {"agree": 2, "disagree": 0}, "on_each_pair's_order": {"agree": 1, "disagree": 0}}, "PBEsol against r²SCAN": {"on_each_member's_sign": {"agree": 2, "disagree": 0}, "on_each_pair's_order": {"agree": 1, "disagree": 0}, "mean_difference": -21.0, "mean_absolute_difference_as_percent_of_the_mean_size": 2.6, "mean_absolute_difference_in_changes_between_members_as_percent_of_their_mean_size": 51.3}, "RPBE against r²SCAN": {"on_each_member's_sign": {"agree": 2, "disagree": 0}, "on_each_pair's_order": {"agree": 1, "disagree": 0}, "mean_difference": -14.0, "mean_absolute_difference_as_percent_of_the_mean_size": 1.8, "mean_absolute_difference_in_changes_between_members_as_percent_of_their_mean_size": 41.0}}}]}